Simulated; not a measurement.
{"property": "wetting of a surface by a metal: the energies of its first pseudomorphic layers", "metal": "W", "substrate": "Ir(110)", "series": ["Whole layers on Ir(110), by the metal", "Whole layers of W, by the substrate"], "slab": "The slab was cut from the bulk crystal, and its lowest 3 atoms are held. Its cell has 11 atoms.", "method": "Plane-wave PAW DFT, with a dipole correction, a 18×13 k-mesh shifted off Γ and 0.15 eV of Gaussian smearing, from which the energies are extrapolated to none. r²SCAN+rVV10 (cutoff 570 eV) chose the structures. PBEsol (420 eV), rev-vdW-DF2 (420 eV) and RPBE (420 eV) relaxed those again wherever they give a value, with no wider search. Each of these has its own lattice constant. In the DFT code each final energy had a search for lower electronic states with collinear spins, which doesn't try every magnetic order. There is no spin–orbit, zero-point or thermal term, and no vibrations were calculated. The free atom is in each method's lowest state, which needn't be the real atom's.", "search": "Each layer has one atom in the face's smallest cell. It was relaxed from each deep hollow of the best stack so far. The stacks of two and three were also built whole on the clean slab, with each layer in either of its two deepest places, and relaxed. Each method then relaxed the best again from a shifted start with no symmetry, while the other places may be saddles. The buried layer began as the first, with its atom and the substrate's top one swapped. The face's smallest cell allows nothing with a longer period, such as a slightly denser or looser layer, a dislocation, a ripple, or an alloy or antiferromagnetic order within a layer, any of which could lie lower. The clean face is unreconstructed too, which favours wetting where the real one reconstructs.", "definitions": "A layer's energy is the best stack's with it less the best without it, for each atom, over the unstrained bulk metal. If the first is negative, a whole layer is lower than large islands on this bare surface, so the metal wets it in equilibrium. If it's positive, this pseudomorphic layer alone doesn't wet.", "known_errors": "This method missed our own mark against measurements. In r²SCAN+rVV10 the first layer's sign gave the observed growth in 29 of 35 pairs, and wrongly said 'wets' in 1 and 'does not wet' in 5, while guessing that metals alone are wetted gets 29. Most of the latter misses are cobalt's. Real growth needn't be in equilibrium, and no nitride or carbide was among those pairs. On twelve of their own faces, metals' layers, which should be zero, were within 0.04 eV of it (about 1% of their cohesive energies). The smallest cell can hold a layer that isn't stable. ", "layers'_energies_over_the_bulk_metal_eV": {"layer 1": {"r²SCAN+rVV10": -0.11, "PBEsol": -0.11, "rev-vdW-DF2": -0.11, "RPBE": -0.02}, "layer 2": {"r²SCAN+rVV10": 0.59, "PBEsol": 0.49, "rev-vdW-DF2": 0.48, "RPBE": 0.53}, "layer 3": {"r²SCAN+rVV10": 0.33, "PBEsol": 0.29, "rev-vdW-DF2": 0.26, "RPBE": 0.26}}, "agreement_on_the_sign": {"layer 1": "too close to tell, as a value is within 0.04 eV of zero", "layer 2": "all 4 methods agree", "layer 3": "all 4 methods agree"}, "first_layer's_change_of_the_surface_energy_J_per_m2": {"r²SCAN+rVV10": -0.17, "PBEsol": -0.17, "rev-vdW-DF2": -0.17, "RPBE": -0.03}, "first_layer's_binding_against_free_atoms_eV": {"r²SCAN+rVV10": 8.46, "PBEsol": 9.25, "rev-vdW-DF2": 8.84, "RPBE": 7.67}, "first_layer_buried_under_the_substrate's_top_layer_over_lying_on_it_eV": {"r²SCAN+rVV10": -0.72, "PBEsol": -0.7, "rev-vdW-DF2": -0.71, "RPBE": -0.75}, "free_atom's_unpaired_electrons": {"r²SCAN+rVV10": 6.0, "PBEsol": 6.0, "rev-vdW-DF2": 6.0, "RPBE": 6.0}, "bulk_metal_cohesive_energy_eV": {"r²SCAN+rVV10": 8.35, "PBEsol": 9.14, "rev-vdW-DF2": 8.73, "RPBE": 7.65}, "in_r²SCAN+rVV10": {"surface_cell_ang": [[2.711, 0.0], [0.0, 3.834]], "bulk_metal": "bcc, with a = 3.162 Å", "principal_strains_of_the_layers_percent": {"against fcc (110) at the same volume per atom": [-3.7, -3.7]}, "clean_slab": {"work_function_eV": 4.93}, "with 1 layer": {"neighbours_beneath_from_the_first_layer_up": ["5 Ir at 2.60 Å, and straight above Ir at a depth of 2.60 Å"], "bader_charges_from_the_first_layer_up_e": [0.75], "Hirshfeld_moments_from_the_first_layer_up_muB": [0.0], "top_layer's_d_band_centre_within_-10_to_8_eV_of_the_Fermi_level_eV": -0.25, "work_function_eV": 4.31, "atoms_ang": ["Ir 0.000 0.000 2.000", "Ir 1.356 1.917 3.356", "Ir 0.000 0.000 4.711", "Ir 1.356 1.917 6.073", "Ir 0.000 0.000 7.396", "Ir 1.356 1.917 8.752", "Ir 0.000 0.000 10.117", "Ir 1.356 1.917 11.466", "Ir 0.000 0.000 12.837", "Ir 1.356 1.917 14.203", "Ir 0.000 0.000 15.674", "W 1.356 1.917 16.800"]}, "with 2 layers": {"neighbours_beneath_from_the_first_layer_up": ["4 Ir at 2.69 Å and 1 Ir at 2.73 Å, and straight above Ir at a depth of 2.73 Å", "4 W at 2.77 Å and 1 Ir at 2.78 Å, and straight above Ir at a depth of 2.78 Å"], "bader_charges_from_the_first_layer_up_e": [0.62, 0.05], "Hirshfeld_moments_from_the_first_layer_up_muB": [0.0, 0.21], "top_layer's_d_band_centre_within_-10_to_8_eV_of_the_Fermi_level_eV": 0.06, "work_function_eV": 4.41, "atoms_ang": ["Ir 0.000 0.000 2.000", "Ir 1.356 1.917 3.356", "Ir 0.000 0.000 4.711", "Ir 1.354 1.917 6.076", "Ir -0.002 0.000 7.393", "Ir 1.353 1.917 8.762", "Ir -0.003 0.000 10.117", "Ir 1.352 1.917 11.450", "Ir -0.004 0.000 12.852", "Ir 1.351 1.917 14.192", "Ir -0.006 0.000 15.615", "W 1.350 1.917 16.924", "W 2.705 3.834 18.397"]}, "with 3 layers": {"neighbours_beneath_from_the_first_layer_up": ["2 Ir at 2.65 Å, 2 Ir at 2.66 Å and 1 Ir at 2.69 Å, and straight above Ir at a depth of 2.69 Å", "1 Ir at 2.84 Å and 4 W at 2.85 Å, and straight above Ir at a depth of 2.84 Å", "2 W at 2.59 Å, 2 W at 2.90 Å and 1 W at 3.02 Å"], "bader_charges_from_the_first_layer_up_e": [0.71, 0.1, -0.06], "Hirshfeld_moments_from_the_first_layer_up_muB": [0.0, 0.0, 0.0], "top_layer's_d_band_centre_within_-10_to_8_eV_of_the_Fermi_level_eV": 0.08, "work_function_eV": 4.37, "atoms_ang": ["Ir 0.000 0.000 2.000", "Ir 1.356 1.917 3.356", "Ir 0.000 0.000 4.711", "Ir 1.355 1.917 6.076", "Ir -0.001 0.000 7.394", "Ir 1.354 1.917 8.759", "Ir -0.003 0.000 10.118", "Ir 1.353 1.917 11.453", "Ir 0.000 0.000 12.847", "Ir 1.353 1.917 14.194", "Ir 0.007 0.000 15.647", "W 1.354 1.917 16.883", "W 2.710 3.834 18.491", "W 3.748 5.751 19.888"]}, "with the buried layer": {"top_atoms_ang": ["Ir 0.000 0.000 12.846", "Ir 1.356 1.917 14.205", "W 0.000 0.000 15.591", "Ir 1.356 1.917 16.855"]}}, "run_times": ["r²SCAN+rVV10 relaxation of a bulk metal in the DFT code, 2 runs (1 atoms): 11 to 12 s each on 8 vCPUs (AMD EPYC).", "r²SCAN+rVV10 relaxation of a clean slab (11 atoms): 221 s on 16 vCPUs (AMD EPYC).", "r²SCAN+rVV10 relaxation of whole layers, with the search for lower states, in the DFT code, 16 runs (12 to 14 atoms): 321 to 2,141 s each on 8 vCPUs (AMD EPYC, AMD EPYC 9755, Intel Xeon).", "r²SCAN+rVV10 relaxation of whole layers from a shifted start, with no symmetry, in the DFT code, 4 runs (12 to 14 atoms): 87 to 550 s each on 8 vCPUs (AMD EPYC).", "PBEsol relaxation of a bulk metal in the DFT code, 2 runs (1 atoms): 8 s each on 8 vCPUs (AMD EPYC).", "PBEsol relaxation of a clean slab (11 atoms): 13 s on 16 vCPUs (AMD EPYC).", "PBEsol relaxation of whole layers, with the search for lower states, in the DFT code, 4 runs (12 to 14 atoms): 83 to 172 s each on 8 vCPUs (AMD EPYC).", "PBEsol relaxation of whole layers from a shifted start, with no symmetry, in the DFT code, 4 runs (12 to 14 atoms): 53 to 117 s each on 8 vCPUs (AMD EPYC, Intel Xeon).", "rev-vdW-DF2 relaxation of a bulk metal in the DFT code, 2 runs (1 atoms): 7 to 12 s each on 8 vCPUs (AMD EPYC).", "rev-vdW-DF2 relaxation of a clean slab (11 atoms): 15 s on 16 vCPUs (AMD EPYC).", "rev-vdW-DF2 relaxation of whole layers, with the search for lower states, in the DFT code, 4 runs (12 to 14 atoms): 88 to 142 s each on 8 vCPUs (AMD EPYC).", "rev-vdW-DF2 relaxation of whole layers from a shifted start, with no symmetry, in the DFT code, 4 runs (12 to 14 atoms): 69 to 131 s each on 8 vCPUs (AMD EPYC).", "RPBE relaxation of a bulk metal in the DFT code, 2 runs (1 atoms): 7 to 9 s each on 8 vCPUs (AMD EPYC).", "RPBE relaxation of a clean slab (11 atoms): 15 s on 16 vCPUs (AMD EPYC).", "RPBE relaxation of whole layers, with the search for lower states, in the DFT code, 4 runs (12 to 14 atoms): 74 to 180 s each on 8 vCPUs (AMD EPYC).", "RPBE relaxation of whole layers from a shifted start, with no symmetry, in the DFT code, 4 runs (12 to 14 atoms): 51 to 123 s each on 8 vCPUs (AMD EPYC).", "r²SCAN+rVV10 single point of a clean slab, with the search for lower states, in the DFT code (11 atoms): 200 s on 16 vCPUs (AMD EPYC).", "r²SCAN+rVV10 states of a free atom in the DFT code (1 atoms): 43 s on 8 vCPUs (AMD EPYC).", "PBEsol single point of a clean slab, with the search for lower states, in the DFT code (11 atoms): 48 s on 16 vCPUs (AMD EPYC).", "PBEsol states of a free atom in the DFT code (1 atoms): 13 s on 8 vCPUs (AMD EPYC).", "rev-vdW-DF2 single point of a clean slab, with the search for lower states, in the DFT code (11 atoms): 61 s on 16 vCPUs (AMD EPYC).", "rev-vdW-DF2 states of a free atom in the DFT code (1 atoms): 30 s on 8 vCPUs (AMD EPYC).", "RPBE single point of a clean slab, with the search for lower states, in the DFT code (11 atoms): 53 s on 16 vCPUs (AMD EPYC).", "RPBE states of a free atom in the DFT code (1 atoms): 13 s on 8 vCPUs (AMD EPYC)."]}